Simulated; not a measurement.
{"formula": "MgSb2F12", "space_group": "P-1", "property": "infrared spectrum", "method": {"name": "r²SCAN+rVV10, from the harmonic vibrations at Γ and the Born charges, with the response to a field in r²SCAN", "program": "dft", "known_error": "In our tests of r²SCAN on 200 measured infrared and Raman lines of 41 crystals, half of the frequencies were within 1.6% and nine in ten within 7%, soft ones worst, but no intensity was compared with a measurement."}, "notes": ["By symmetry, the optical modes are 21Ag, seen in Raman spectra alone; and 21Au, seen in infrared spectra alone.", "Only a few kinds of bond are examined in naming a mode's motion, so it may also stretch others.", "The lines are at their harmonic, transverse frequencies. Stability away from Γ wasn't calculated. Intensities are areas, averaged over directions and for a mole of the formula as it's written. A relative one has the largest as 100, and is null where symmetry forbids the line. Only the main shares of the kinetic energy are given.", "The values leave out spin–orbit coupling.", "The remaining notes are on the crystal's structure and ground state.", "The gap of a halide in r²SCAN+rVV10 is typically 25 to 35% too narrow, by our tests."], "values": {"infrared_active_lines": 21, "strongest_line_cm-1": 603, "its_intensity_km_per_mol": 477, "total_intensity_km_per_mol": 3063, "highest_polar_longitudinal_frequency_cm-1": 729, "lines": [{"frequency_cm-1": 82, "symmetry": "Ag", "relative_intensity": null, "raman_active": true, "kinetic_energy": "F 54%, Sb 46%"}, {"frequency_cm-1": 85, "symmetry": "Ag", "relative_intensity": null, "raman_active": true, "kinetic_energy": "F 50%, Sb 50%"}, {"frequency_cm-1": 98, "symmetry": "Ag", "relative_intensity": null, "raman_active": true, "kinetic_energy": "Sb 51%, F 49%"}, {"frequency_cm-1": 102, "symmetry": "Au", "relative_intensity": 2, "raman_active": false, "kinetic_energy": "F 94%"}, {"frequency_cm-1": 108, "symmetry": "Au", "relative_intensity": 0, "raman_active": false, "kinetic_energy": "F 99%"}, {"frequency_cm-1": 117, "symmetry": "Au", "relative_intensity": 0, "raman_active": false, "kinetic_energy": "F 97%"}, {"frequency_cm-1": 127, "symmetry": "Ag", "relative_intensity": null, "raman_active": true, "kinetic_energy": "F 90%"}, {"frequency_cm-1": 134, "symmetry": "Ag", "relative_intensity": null, "raman_active": true, "kinetic_energy": "F 96%"}, {"frequency_cm-1": 166, "symmetry": "Ag", "relative_intensity": null, "raman_active": true, "kinetic_energy": "F 93%"}, {"frequency_cm-1": 174, "symmetry": "Au", "relative_intensity": 8, "raman_active": false, "kinetic_energy": "F 96%"}, {"frequency_cm-1": 187, "symmetry": "Au", "relative_intensity": 7, "raman_active": false, "kinetic_energy": "F 96%"}, {"frequency_cm-1": 193, "symmetry": "Ag", "relative_intensity": null, "raman_active": true, "kinetic_energy": "F 98%"}, {"frequency_cm-1": 208, "symmetry": "Ag", "relative_intensity": null, "raman_active": true, "kinetic_energy": "F 97%"}, {"frequency_cm-1": 213, "symmetry": "Au", "relative_intensity": 8, "raman_active": false, "kinetic_energy": "F 92%"}, {"frequency_cm-1": 215, "symmetry": "Ag", "relative_intensity": null, "raman_active": true, "kinetic_energy": "F 94%"}, {"frequency_cm-1": 222, "symmetry": "Au", "relative_intensity": 47, "raman_active": false, "kinetic_energy": "F 75%"}, {"frequency_cm-1": 239, "symmetry": "Au", "relative_intensity": 54, "raman_active": false, "kinetic_energy": "F 71%, Sb 18%"}, {"frequency_cm-1": 242, "symmetry": "Au", "relative_intensity": 51, "raman_active": false, "kinetic_energy": "F 63%, Sb 24%"}, {"frequency_cm-1": 262, "symmetry": "Ag", "relative_intensity": null, "raman_active": true, "kinetic_energy": "F 77%, Sb 23%"}, {"frequency_cm-1": 269, "symmetry": "Au", "relative_intensity": 15, "raman_active": false, "kinetic_energy": "F 74%, Sb 16%"}, {"frequency_cm-1": 277, "symmetry": "Au", "relative_intensity": 3, "raman_active": false, "kinetic_energy": "F 84%"}, {"frequency_cm-1": 281, "symmetry": "Ag", "relative_intensity": null, "raman_active": true, "kinetic_energy": "F 83%, Sb 17%"}, {"frequency_cm-1": 288, "symmetry": "Ag", "relative_intensity": null, "raman_active": true, "kinetic_energy": "F 91%"}, {"frequency_cm-1": 294, "symmetry": "Au", "relative_intensity": 1, "raman_active": false, "kinetic_energy": "F 82%"}, {"frequency_cm-1": 307, "symmetry": "Ag", "relative_intensity": null, "raman_active": true, "kinetic_energy": "F 99%"}, {"frequency_cm-1": 319, "symmetry": "Ag", "relative_intensity": null, "raman_active": true, "kinetic_energy": "F 97%"}, {"frequency_cm-1": 337, "symmetry": "Ag", "relative_intensity": null, "raman_active": true, "kinetic_energy": "F 91%"}, {"frequency_cm-1": 373, "symmetry": "Au", "relative_intensity": 42, "raman_active": false, "kinetic_energy": "Mg 57%, F 37%"}, {"frequency_cm-1": 377, "symmetry": "Au", "relative_intensity": 18, "raman_active": false, "kinetic_energy": "Mg 70%, F 22%"}, {"frequency_cm-1": 387, "symmetry": "Au", "relative_intensity": 28, "raman_active": false, "kinetic_energy": "Mg 55%, F 41%"}, {"frequency_cm-1": 509, "symmetry": "Ag", "relative_intensity": null, "raman_active": true, "kinetic_energy": "F 97%", "motion": "stretches Sb–F"}, {"frequency_cm-1": 518, "symmetry": "Ag", "relative_intensity": null, "raman_active": true, "kinetic_energy": "F 97%", "motion": "stretches Sb–F"}, {"frequency_cm-1": 533, "symmetry": "Au", "relative_intensity": 49, "raman_active": false, "kinetic_energy": "F 95%", "motion": "stretches Sb–F"}, {"frequency_cm-1": 541, "symmetry": "Au", "relative_intensity": 43, "raman_active": false, "kinetic_energy": "F 96%", "motion": "stretches Sb–F"}, {"frequency_cm-1": 603, "symmetry": "Au", "relative_intensity": 100, "raman_active": false, "kinetic_energy": "F 88%", "motion": "stretches Sb–F"}, {"frequency_cm-1": 632, "symmetry": "Ag", "relative_intensity": null, "raman_active": true, "kinetic_energy": "F 95%", "motion": "stretches Sb–F"}, {"frequency_cm-1": 677, "symmetry": "Ag", "relative_intensity": null, "raman_active": true, "kinetic_energy": "F 85%, Sb 15%", "motion": "stretches Sb–F"}, {"frequency_cm-1": 679, "symmetry": "Au", "relative_intensity": 61, "raman_active": false, "kinetic_energy": "F 86%", "motion": "stretches Sb–F"}, {"frequency_cm-1": 682, "symmetry": "Au", "relative_intensity": 58, "raman_active": false, "kinetic_energy": "F 86%", "motion": "stretches Sb–F"}, {"frequency_cm-1": 683, "symmetry": "Ag", "relative_intensity": null, "raman_active": true, "kinetic_energy": "F 84%, Sb 16%", "motion": "stretches Sb–F"}, {"frequency_cm-1": 694, "symmetry": "Au", "relative_intensity": 48, "raman_active": false, "kinetic_energy": "F 86%", "motion": "stretches Sb–F"}, {"frequency_cm-1": 709, "symmetry": "Ag", "relative_intensity": null, "raman_active": true, "kinetic_energy": "F 82%, Sb 18%", "motion": "stretches Sb–F"}]}, "structure": {"cell": {"a": 4.933, "b": 5.337, "c": 8.507, "alpha": 74.33, "beta": 89.59, "gamma": 63}, "sites": [["Mg", "1a", 0, 0, 0], ["Sb", "2i", 0.2654, 0.5104, 0.7337], ["F", "2i", 0.0092, 0.7339, 0.8724], ["F", "2i", 0.0345, 0.2604, 0.4468], ["F", "2i", 0.0737, 0.26, 0.807], ["F", "2i", 0.4502, 0.7464, 0.0636], ["F", "2i", 0.4575, 0.7456, 0.7112], ["F", "2i", 0.4617, 0.7467, 0.3708]], "relaxed_in": "r²SCAN+rVV10", "starting_structure": "a guess, made by putting other elements into another crystal's structure, and relaxing or resizing it with learned potentials"}, "ground_state": {"method": "r²SCAN+rVV10", "program": "dft", "energy_above_hull_meV_per_atom": 0, "magnetic_order": "none"}, "notes_on_the_results": {"notes": ["The Born charges, as means over directions and each element's atoms, are 2.25 for Mg, 4.12 for Sb and −0.87 for F. A line's dipole needn't follow from the mean Born charges, since their principal values run from −1.62 to −0.61 for F."]}, "run_times": {"this_property": ["r²SCAN+rVV10 finite-difference Γ-point phonons with their ground state (15 atoms, 60 k-points): 2.2 min on 16 vCPUs (AMD EPYC).", "r²SCAN DFPT permittivity and Born charges with their ground state (15 atoms, 60 k-points, further k-points of its own for the field's response): 12 s on 16 vCPUs (AMD EPYC).", "Together these used 39 vCPU-minutes."]}}